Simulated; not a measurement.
{"material": "P-3m1 SrMg₂Sb₂(0001) on P-3m1 TiS₂(0001)", "family": "junctions of semiconductors and insulators", "design": {"substrate": "TiS2", "film": "SrMg2Sb2", "fit": 1}, "method": "One abrupt interface between two stoichiometric slabs in vacuum, at 0 K, with the film strained to the substrate. Indices are on the axes of each space group's standard setting. Each crystal was relaxed beforehand in r²SCAN+rVV10 in VASP. The learned potential PET-MAD ranked its faces and endings, and with D3 chose the arrangement, and but for magnetic metals and some other magnets set the film's thinning and inner displacements and each slab's far face, which DFT holds as they are. r²SCAN+rVV10 in our DFT code (PAW, 480 eV, dipole correction) relaxed up to 6 Å on each side of the interface, and the same atoms of each slab alone, for up to three pairs of endings. The values are those of the pair with the highest work of separation less the cost of its two cuts, which is the potential's less what the bare slabs gain in DFT. Band edges are those of the unstrained bulk crystals in HSE06, plus any spin–orbit shift from r²SCAN in VASP, lined up by the atoms' potentials in each slab's middle, and followed to the interface along any field there.", "check_against_measurements": {"summary": "The valence offsets were compared with published measurements on 103 pairs, whatever face was measured, and the conduction offsets on 40, many of them derived from measured gaps. They were 0.91 and 0.93 eV off (root mean square). Half of the valence offsets were within 0.38 eV, but 19 missed by over 1 eV, and the worst by 3.9 eV. Sorted afterwards, those with a face that is said to be made neutral by a partly filled plane, or with a warning of a field, did no better than predicting no change, and those with a gap of over 6 eV were about 1.2 eV off. The work and the dipole are unchecked. About a fifth of the library was added after this comparison: most of its magnets, ordered alloys and semimetals, every crystal of over 24 atoms, and those with Pr, Nd or a noble gas.", "properties": {"valence offset": {"bar": "missed, with a mean error in a change of 0.92 eV, against a bar of 0.35 and 1.76 for predicting no change", "least_change_taken_as_resolved": "0.95 eV"}, "conduction offset": {"bar": "missed, with a mean error in a change of 0.70 eV, against a bar of 0.35 and 1.42 for predicting no change", "least_change_taken_as_resolved": "0.95 eV"}}}, "warnings": ["Nothing tests how far the two crystals would react in time, or whether this interface could be grown. Other faces, endings or oxygen contents can give very different values."], "caution": "Some of these results are doubtful; see the notes after them.", "substrate": {"formula": "TiS2", "space_group": "P-3m1", "lattice_lengths_A": [3.412, 3.412, 5.724], "face": "(0001)", "cells_in_the_ending": 1, "outer_planes_before_relaxing": "S, Ti at 1.4 Å, S at 2.8 Å", "on_the_relaxed_bare_face": "each element's outermost atom lies at a depth of 0.0 Å for S and 1.4 Å for Ti", "hse06_gap_eV": 0.61, "r2scan_rvv10_gap_without_spin_orbit_coupling_eV": 0.12, "spin_orbit_coupling_included": false, "bare_ionisation_energy_eV": 6.28, "bare_electron_affinity_eV": 5.67}, "film": {"formula": "SrMg2Sb2", "space_group": "P-3m1", "lattice_lengths_A": [4.714, 4.714, 7.824], "face": "(0001)", "cells_in_the_ending": 1, "outer_planes_before_relaxing": "Mg, Sb at 0.9 Å, Sr at 2.9 Å", "on_the_relaxed_bare_face": "each element's outermost atom lies at a depth of 0.0 Å for Mg, 0.7 Å for Sb and 2.9 Å for Sr", "note": "The lattice lengths are the unstrained crystal's, and the bare levels the strained film's.", "hse06_gap_eV": 1.29, "r2scan_rvv10_gap_without_spin_orbit_coupling_eV": 1.3, "spin_orbit_coupling_included": true, "bare_ionisation_energy_eV": 3.52, "bare_electron_affinity_eV": 2.22}, "fit": "4 cells of SrMg₂Sb₂(0001) on 7 of TiS₂(0001), with [2-1-10] along [5-4-10], in 70.6 Å² and 144 atoms; the film is strained by −4.2% and −4.2% in the plane and +2.7% along its normal", "values": {"valence_offset_eV": 0.44, "conduction_offset_eV": 1.12, "work_of_separation_J_per_m2": 0.85, "shortest_distance_across_A": 2.49, "interface_dipole_eV": -2.32, "alignment": "staggered (type II), with the lower conduction edge in TiS₂ and the higher valence edge in SrMg₂Sb₂"}, "standard_errors": {"valence_offset_eV": 0.2, "conduction_offset_eV": 0.2, "interface_dipole_eV": 0.2}, "definitions": {"valence_offset_eV": "The film's valence edge less the substrate's.", "conduction_offset_eV": "The film's conduction edge less the substrate's.", "work_of_separation_J_per_m2": "The energy to part the interface into two relaxed slabs, with the film still strained.", "shortest_distance_across_A": "The shortest distance between an atom of the substrate and one of the film.", "interface_dipole_eV": "How far joining raises the film's levels against the substrate's, from where a common vacuum level puts them.", "standard_errors": "Rough allowances for tied endings, a field in a slab, charge in r²SCAN's bands or a semimetal's gap on the k-mesh. They aren't statistical, and leave out the method's own error."}, "search": ["the learned potential PET-MAD, with D3's dispersion, relaxed 32 placings, and has a work of separation of 1.05 J/m² for this one", "TiS₂ ends, before relaxing and in one cell of its face, in S, Ti at 1.4 Å, S at 2.8 Å", "SrMg₂Sb₂ ends, before relaxing and in one cell of its face, in Mg, Sb at 0.9 Å, Sr at 2.9 Å"], "other_endings": [], "bonding": "shortest distance across 2.49 Å (Mg–S, the film's atom first); contacts within 1.17 times their covalent radii and 0.7 Å of both atoms' shortest: Mg–S 9.9 per nm² at 2.49–2.79 Å", "structure": {"cell_A": [[-1.706, 8.865, 0.0], [-6.824, -5.91, 0.0], [0.0, 0.0, 57.6]], "symbols": "S Ti S S Ti S S Ti S S Ti S S Ti S S Ti S S Ti S S Ti S S Ti S S Ti S S Ti S S Ti S S Ti S S Ti S S Ti S S Ti S S Ti S S Ti S S Ti S S Ti S S Ti S S Ti S S Ti S S Ti S S Ti S S Ti S S Ti S S Ti S Mg Sb Sr Sb Mg Mg Sb Sr Sb Mg Mg Sb Sr Sb Mg Mg Sb Sr Sb Mg Mg Sb Sr Sb Mg Mg Sb Sr Sb Mg Mg Sb Sr Sb Mg Mg Sb Sr Sb Mg Mg Sb Sr Sb Mg Mg Sb Sr Sb Mg Mg Sb Sr Sb Mg Mg Sb Sr Sb Mg", "substrate_atoms": 84, "positions_from_the_learned_potential_A": [[-3.41, -1.98, 6.64], [-5.12, -2.97, 8.05], [-5.12, -0.99, 9.46], [-3.41, -1.97, 12.37], [-5.12, -2.96, 13.77], [-5.12, -0.98, 15.18], [-3.41, -1.97, 18.09], [-5.12, -2.96, 19.5], [-5.12, -0.98, 20.91], [-3.42, -1.97, 23.81], [-5.12, -2.94, 25.19], [-5.14, -0.97, 26.67], [-5.12, 0.98, 6.64], [-6.83, -0.01, 8.05], [-6.83, 1.97, 9.46], [-5.12, 0.98, 12.37], [-6.82, -0.0, 13.77], [-6.82, 1.97, 15.18], [-5.12, 0.98, 18.09], [-6.82, -0.0, 19.5], [-6.82, 1.97, 20.91], [-5.11, 1.02, 23.82], [-6.82, 0.04, 25.18], [-6.85, 2.01, 26.64], [-1.71, 0.98, 6.64], [-3.42, -0.01, 8.05], [-3.41, 1.97, 9.46], [-1.71, 0.98, 12.37], [-3.41, -0.0, 13.77], [-3.41, 1.97, 15.18], [-1.71, 0.98, 18.09], [-3.41, -0.0, 19.5], [-3.41, 1.97, 20.91], [-1.73, 0.99, 23.82], [-3.42, -0.02, 25.21], [-3.41, 1.98, 26.63], [-3.41, 3.93, 6.64], [-5.12, 2.94, 8.05], [-5.12, 4.92, 9.46], [-3.41, 3.94, 12.37], [-5.12, 2.96, 13.77], [-5.12, 4.93, 15.18], [-3.41, 3.94, 18.09], [-5.12, 2.96, 19.5], [-5.12, 4.93, 20.91], [-3.4, 3.93, 23.82], [-5.14, 2.99, 25.21], [-5.11, 4.95, 26.67], [-6.83, 3.93, 6.64], [-1.71, 8.85, 8.05], [-6.83, -3.94, 9.46], [-6.82, 3.94, 12.37], [0.0, 0.0, 13.77], [-6.82, -3.94, 15.18], [-6.82, 3.94, 18.09], [0.0, 0.0, 19.5], [-6.82, -3.94, 20.91], [-6.83, 3.96, 23.81], [-0.02, 0.0, 25.18], [-6.82, -3.94, 26.67], [-6.83, -1.98, 6.64], [-1.71, 2.94, 8.05], [-1.71, 4.92, 9.46], [-6.82, -1.97, 12.37], [-1.71, 2.96, 13.77], [-1.71, 4.93, 15.18], [-6.82, -1.97, 18.09], [-1.71, 2.96, 19.5], [-1.71, 4.93, 20.91], [-6.82, -1.96, 23.81], [-1.68, 2.97, 25.21], [-1.67, 4.94, 26.64], [-1.71, 6.89, 6.64], [-3.42, 5.9, 8.05], [-1.71, -0.99, 9.46], [-1.71, 6.9, 12.37], [-3.41, 5.91, 13.77], [-1.71, -0.98, 15.18], [-1.71, 6.9, 18.09], [-3.41, 5.91, 19.5], [-1.71, -0.98, 20.91], [-1.71, 6.91, 23.79], [-3.39, 5.91, 25.18], [-1.72, -1.0, 26.64], [-2.56, 4.46, 50.96], [-4.27, 6.43, 50.24], [-5.12, 3.97, 48.09], [-2.56, 4.46, 46.03], [-4.26, 6.43, 45.06], [-2.56, 4.46, 43.1], [-4.26, 6.43, 42.14], [-5.12, 3.97, 40.06], [-2.56, 4.46, 37.99], [-4.26, 6.43, 37.02], [-2.56, 4.46, 35.07], [-4.26, 6.43, 34.1], [-5.13, 3.96, 31.95], [-2.56, 4.5, 30.0], [-4.29, 6.4, 28.77], [-1.71, 0.03, 50.96], [-3.41, 2.0, 50.24], [-4.26, -0.47, 48.09], [-1.71, 0.03, 46.03], [-3.41, 2.0, 45.06], [-1.71, 0.03, 43.1], [-3.41, 2.0, 42.14], [-4.26, -0.47, 40.06], [-1.71, 0.03, 37.99], [-3.41, 2.0, 37.02], [-1.71, 0.03, 35.07], [-3.41, 2.0, 34.1], [-4.25, -0.48, 31.95], [-1.67, -0.0, 30.01], [-3.42, 1.99, 29.11], [-5.97, 1.51, 50.96], [-7.68, 3.47, 50.24], [-1.7, 6.92, 48.09], [-5.97, 1.5, 46.03], [-7.68, 3.47, 45.06], [-5.97, 1.5, 43.1], [-7.68, 3.47, 42.14], [-1.71, 6.92, 40.06], [-5.97, 1.5, 37.99], [-7.68, 3.47, 37.02], [-5.97, 1.5, 35.07], [-7.68, 3.47, 34.1], [-1.71, 6.92, 31.99], [-6.02, 1.49, 30.01], [-7.69, 3.51, 28.78], [-5.12, -2.93, 50.96], [-6.82, -0.96, 50.24], [-0.85, 2.49, 48.09], [-5.12, -2.93, 46.03], [-6.82, -0.96, 45.06], [-5.12, -2.93, 43.1], [-6.82, -0.96, 42.14], [-0.85, 2.49, 40.06], [-5.12, -2.93, 37.99], [-6.82, -0.96, 37.02], [-5.12, -2.93, 35.07], [-6.82, -0.96, 34.1], [-0.85, 2.5, 31.95], [-5.12, -2.93, 30.0], [-6.79, -0.97, 28.78]], "relaxed_positions_A": [[-3.41, -1.98, 6.64], [-5.12, -2.97, 8.05], [-5.12, -0.99, 9.46], [-3.41, -1.97, 12.37], [-5.12, -2.96, 13.77], [-5.12, -0.98, 15.18], [-3.41, -1.97, 18.09], [-5.12, -2.96, 19.5], [-5.12, -0.98, 20.91], [-3.42, -1.96, 23.8], [-5.11, -2.96, 25.18], [-5.13, -0.98, 26.66], [-5.12, 0.98, 6.64], [-6.83, -0.01, 8.05], [-6.83, 1.97, 9.46], [-5.12, 0.98, 12.37], [-6.82, 0.0, 13.77], [-6.82, 1.97, 15.18], [-5.12, 0.98, 18.09], [-6.82, 0.0, 19.5], [-6.82, 1.97, 20.91], [-5.11, 1.01, 23.81], [-6.83, 0.01, 25.17], [-6.83, 1.99, 26.62], [-1.71, 0.98, 6.64], [-3.42, -0.01, 8.05], [-3.41, 1.97, 9.46], [-1.71, 0.98, 12.37], [-3.41, 0.0, 13.77], [-3.41, 1.97, 15.18], [-1.71, 0.98, 18.09], [-3.41, 0.0, 19.5], [-3.41, 1.97, 20.91], [-1.72, 0.99, 23.81], [-3.42, -0.02, 25.19], [-3.41, 1.97, 26.63], [-3.41, 3.93, 6.64], [-5.12, 2.94, 8.05], [-5.12, 4.92, 9.46], [-3.41, 3.94, 12.37], [-5.12, 2.96, 13.77], [-5.12, 4.93, 15.18], [-3.41, 3.94, 18.09], [-5.12, 2.96, 19.5], [-5.12, 4.93, 20.91], [-3.4, 3.94, 23.82], [-5.13, 2.97, 25.19], [-5.1, 4.94, 26.66], [-6.83, 3.93, 6.64], [-1.71, 8.85, 8.05], [-6.83, -3.94, 9.46], [-6.82, 3.94, 12.37], [0.0, 0.0, 13.77], [-6.82, -3.94, 15.18], [-6.82, 3.94, 18.09], [0.0, 0.0, 19.5], [-6.82, -3.94, 20.91], [-6.82, 3.96, 23.8], [-0.0, -0.02, 25.16], [-6.8, -3.96, 26.66], [-6.83, -1.98, 6.64], [-1.71, 2.94, 8.05], [-1.71, 4.92, 9.46], [-6.82, -1.97, 12.37], [-1.71, 2.96, 13.77], [-1.71, 4.93, 15.18], [-6.82, -1.97, 18.09], [-1.71, 2.96, 19.5], [-1.71, 4.93, 20.91], [-6.81, -1.97, 23.8], [-1.68, 2.96, 25.19], [-1.67, 4.93, 26.63], [-1.71, 6.89, 6.64], [-3.42, 5.9, 8.05], [-1.71, -0.99, 9.46], [-1.71, 6.9, 12.37], [-3.41, 5.91, 13.77], [-1.71, -0.98, 15.18], [-1.71, 6.9, 18.09], [-3.41, 5.91, 19.5], [-1.71, -0.98, 20.91], [-1.7, 6.9, 23.77], [-3.4, 5.91, 25.17], [-1.71, -1.01, 26.62], [-2.57, 4.43, 51.08], [-4.28, 6.39, 50.37], [-5.13, 3.93, 48.22], [-2.57, 4.43, 46.15], [-4.28, 6.4, 45.19], [-2.57, 4.43, 43.23], [-4.28, 6.4, 42.26], [-5.13, 3.93, 40.19], [-2.57, 4.43, 38.11], [-4.28, 6.4, 37.15], [-2.57, 4.43, 35.19], [-4.28, 6.4, 34.23], [-5.14, 3.93, 32.1], [-2.57, 4.48, 30.05], [-4.28, 6.41, 28.79], [-1.72, -0.01, 51.08], [-3.42, 1.96, 50.37], [-4.27, -0.5, 48.22], [-1.72, -0.01, 46.15], [-3.42, 1.96, 45.19], [-1.72, -0.01, 43.23], [-3.42, 1.96, 42.26], [-4.28, -0.5, 40.19], [-1.72, -0.01, 38.11], [-3.42, 1.96, 37.15], [-1.72, -0.01, 35.19], [-3.42, 1.96, 34.23], [-4.27, -0.51, 32.1], [-1.68, -0.02, 30.05], [-3.41, 2.0, 29.12], [-5.98, 1.47, 51.08], [-7.69, 3.44, 50.37], [-1.72, 6.89, 48.22], [-5.98, 1.47, 46.15], [-7.69, 3.44, 45.19], [-5.98, 1.47, 43.23], [-7.69, 3.44, 42.26], [-1.72, 6.89, 40.19], [-5.98, 1.47, 38.11], [-7.69, 3.44, 37.15], [-5.98, 1.47, 35.19], [-7.69, 3.44, 34.23], [-1.72, 6.89, 32.12], [-6.02, 1.46, 30.05], [-7.69, 3.51, 28.8], [-5.13, -2.96, 51.08], [-6.84, -0.99, 50.37], [-0.86, 2.46, 48.22], [-5.13, -2.96, 46.15], [-6.83, -0.99, 45.19], [-5.13, -2.96, 43.23], [-6.84, -0.99, 42.26], [-0.86, 2.46, 40.19], [-5.13, -2.96, 38.11], [-6.83, -0.99, 37.15], [-5.13, -2.96, 35.19], [-6.84, -0.99, 34.23], [-0.86, 2.47, 32.1], [-5.12, -2.95, 30.04], [-6.78, -0.96, 28.79]], "largest_force_eV_per_A": 0.013}, "notes_on_the_results": {"warnings": ["In r²SCAN's narrower gaps the two crystals' bands overlap, so charge that passes between them may make the offsets too small."]}, "run_times": ["structure search with the learned potential PET-MAD and D3 (144 atoms): 103 s on 16 vCPUs (Intel Xeon).", "r²SCAN+rVV10 potentials and edges of a bulk crystal in our DFT code, 2 runs (3 to 5 atoms): 6 to 9 s each on 16 vCPUs (AMD EPYC, Intel Xeon).", "HSE06 band edges of a bulk crystal in our DFT code, 2 runs (3 to 5 atoms): 12 s each on 16 vCPUs (AMD EPYC, Intel Xeon).", "r²SCAN+rVV10 relaxation of a slab in our DFT code, 3 runs (60 to 144 atoms): 25 to 310 s each on 16 vCPUs (AMD EPYC, Intel Xeon).", "r²SCAN+rVV10 single point of a slab in our DFT code, 3 runs (60 to 144 atoms): 56 to 393 s each on 16 vCPUs (AMD EPYC)."]}